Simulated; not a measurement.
{"formula": "Au2B2Se3S", "space_group": "C2", "property": "infrared spectrum", "method": {"name": "r²SCAN, from the harmonic vibrations at Γ and the Born charges", "program": "dft", "known_error": "In our tests of r²SCAN on 200 measured infrared and Raman lines of 41 crystals, half of the frequencies were within 1.6% and nine in ten within 7%, soft ones worst, but no intensity was compared with a measurement."}, "notes": ["By symmetry, the optical modes are 10A + 11B, seen in both Raman and infrared spectra.", "Only a few kinds of bond are examined in naming a mode's motion, so it may also stretch others.", "The lines are at their harmonic, transverse frequencies, and a negative one is imaginary. Stability away from Γ wasn't calculated. Intensities are areas, averaged over directions and for a mole of the formula as it's written. A relative one has the largest as 100. Brackets give the direction of the field that is absorbed. Only the main shares of the kinetic energy are given.", "The values leave out spin–orbit coupling.", "The remaining notes are on the crystal's structure and ground state.", "The gap in r²SCAN is typically 20 to 30% too narrow, by our tests."], "caution": "Some of these results are doubtful; see the notes after them.", "structure": {"cell": {"a": 10.797, "b": 5.687, "c": 5.507, "beta": 120.98}, "sites": [["Au", "4c", 0.1133, 0, 0.7947], ["B", "4c", 0.1219, 0.5025, 0.3771], ["Se", "2a", 0, 0.69, 0], ["Se", "4c", 0.2313, 0.2325, 0.3024], ["S", "2b", 0, 0.3539, 0.5]], "relaxed_in": "r²SCAN", "starting_structure": "a guess, made by putting other elements into a structure that a learned potential had relaxed, and scaling its cell"}, "values": {"infrared_active_lines": 21, "strongest_line_cm-1": null, "as_calculated_for_the_unstable_structure": {"strongest_line_cm-1": 560, "its_intensity_km_per_mol": 694, "total_intensity_km_per_mol": 2515, "highest_polar_longitudinal_frequency_cm-1": 606, "lines": [{"frequency_cm-1": -24, "symmetry": "B (⊥ b)", "relative_intensity": 2, "raman_active": true, "kinetic_energy": "Au 69%, Se 28%"}, {"frequency_cm-1": 39, "symmetry": "B (⊥ b)", "relative_intensity": 2, "raman_active": true, "kinetic_energy": "Au 56%, Se 33%"}, {"frequency_cm-1": 45, "symmetry": "A (∥ b)", "relative_intensity": 0, "raman_active": true, "kinetic_energy": "Au 92%"}, {"frequency_cm-1": 71, "symmetry": "A (∥ b)", "relative_intensity": 0, "raman_active": true, "kinetic_energy": "Au 91%"}, {"frequency_cm-1": 94, "symmetry": "B (⊥ b)", "relative_intensity": 6, "raman_active": true, "kinetic_energy": "Au 43%, Se 40%"}, {"frequency_cm-1": 99, "symmetry": "A (∥ b)", "relative_intensity": 5, "raman_active": true, "kinetic_energy": "Se 52%, Au 42%"}, {"frequency_cm-1": 169, "symmetry": "B (⊥ b)", "relative_intensity": 0, "raman_active": true, "kinetic_energy": "Se 78%"}, {"frequency_cm-1": 173, "symmetry": "A (∥ b)", "relative_intensity": 0, "raman_active": true, "kinetic_energy": "Se 86%"}, {"frequency_cm-1": 203, "symmetry": "B (⊥ b)", "relative_intensity": 2, "raman_active": true, "kinetic_energy": "Se 95%"}, {"frequency_cm-1": 203, "symmetry": "A (∥ b)", "relative_intensity": 0, "raman_active": true, "kinetic_energy": "Se 96%"}, {"frequency_cm-1": 208, "symmetry": "A (∥ b)", "relative_intensity": 0, "raman_active": true, "kinetic_energy": "Se 97%"}, {"frequency_cm-1": 214, "symmetry": "B (⊥ b)", "relative_intensity": 0, "raman_active": true, "kinetic_energy": "Se 90%"}, {"frequency_cm-1": 235, "symmetry": "B (⊥ b)", "relative_intensity": 3, "raman_active": true, "kinetic_energy": "S 78%, Se 19%"}, {"frequency_cm-1": 301, "symmetry": "B (⊥ b)", "relative_intensity": 4, "raman_active": true, "kinetic_energy": "S 46%, Se 34%, B 20%"}, {"frequency_cm-1": 321, "symmetry": "A (∥ b)", "relative_intensity": 0, "raman_active": true, "kinetic_energy": "S 82%"}, {"frequency_cm-1": 468, "symmetry": "B (⊥ b)", "relative_intensity": 100, "raman_active": true, "kinetic_energy": "B 77%, S 16%", "motion": "stretches B–Se"}, {"frequency_cm-1": 480, "symmetry": "A (∥ b)", "relative_intensity": 18, "raman_active": true, "kinetic_energy": "B 94%", "motion": "stretches B–Se"}, {"frequency_cm-1": 500, "symmetry": "B (⊥ b)", "relative_intensity": 30, "raman_active": true, "kinetic_energy": "B 84%", "motion": "stretches B–Se and B–S"}, {"frequency_cm-1": 531, "symmetry": "A (∥ b)", "relative_intensity": 2, "raman_active": true, "kinetic_energy": "B 98%", "motion": "stretches B–Se"}, {"frequency_cm-1": 560, "symmetry": "B (⊥ b)", "relative_intensity": 100, "raman_active": true, "kinetic_energy": "B 92%", "motion": "stretches B–Se"}, {"frequency_cm-1": 589, "symmetry": "A (∥ b)", "relative_intensity": 88, "raman_active": true, "kinetic_energy": "B 89%", "motion": "stretches B–Se and B–S"}]}}, "ground_state": {"method": "r²SCAN", "program": "dft", "energy_above_hull_meV_per_atom": 235, "magnetic_order": "none"}, "notes_on_the_results": {"notes": ["The second strongest line, at 468 cm⁻¹, is 100% as strong as the strongest, so a small error could make them change places. No line or strength counts as a value, since the structure is unstable.", "The Born charges, as means over directions and each element's atoms, are 1.26 for Au, 1.82 for B, −1.45 for Se and −1.81 for S. A line's dipole needn't follow from the mean Born charges, since their principal values run from 0.92 to 1.56 for Au, from −2.22 to −0.88 for Se and from −2.90 to −1.16 for S.", "An imaginary frequency means that in r²SCAN the crystal would distort along that vibration. Moving the atoms along the vibration at 24i cm⁻¹ would lower the space group to P1.", "The remaining notes are on the crystal's structure and ground state.", "The crystal's relaxation moved far from the starting structure."]}, "run_times": {"this_property": ["r²SCAN DFPT Γ-point phonons, permittivity and Born charges with their ground state (8 atoms, 144 k-points, further k-points of its own for the field's response): 54 s on 16 vCPUs (AMD EPYC).", "r²SCAN DFPT Γ-point phonons with their ground state (8 atoms, 600 k-points): 53 s on 16 vCPUs (AMD EPYC).", "Together these used 29 vCPU-minutes."]}}